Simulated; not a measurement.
{"material": "P-3m1 Ge₂Sb₂Te₅(0001) on P3₁21 Te(10-10)", "family": "junctions of semiconductors and insulators", "design": {"substrate": "Te", "film": "Ge2Sb2Te5", "fit": 1}, "method": "One abrupt interface between two stoichiometric slabs in vacuum, at 0 K, with the film strained to the substrate. Indices are on the axes of each space group's standard setting. Each crystal was relaxed beforehand in r²SCAN+rVV10 in VASP. The learned potential PET-MAD ranked its faces and endings, and with D3 chose the arrangement, and but for magnetic metals and some other magnets set the film's thinning and inner displacements and each slab's far face, which DFT holds as they are. r²SCAN+rVV10 in our DFT code (PAW, 480 eV, dipole correction) relaxed up to 6 Å on each side of the interface, and the same atoms of each slab alone, for up to three pairs of endings. The values are those of the pair with the highest work of separation less the cost of its two cuts, which is the potential's less what the bare slabs gain in DFT. Band edges are those of the unstrained bulk crystals in HSE06, plus any spin–orbit shift from r²SCAN in VASP, lined up by the atoms' potentials in each slab's middle, and followed to the interface along any field there.", "check_against_measurements": {"summary": "The valence offsets were compared with published measurements on 103 pairs, whatever face was measured, and the conduction offsets on 40, many of them derived from measured gaps. They were 0.91 and 0.93 eV off (root mean square). Half of the valence offsets were within 0.38 eV, but 19 missed by over 1 eV, and the worst by 3.9 eV. Sorted afterwards, those with a face that is said to be made neutral by a partly filled plane, or with a warning of a field, did no better than predicting no change, and those with a gap of over 6 eV were about 1.2 eV off. The work and the dipole are unchecked. About a fifth of the library was added after this comparison: most of its magnets, ordered alloys and semimetals, every crystal of over 24 atoms, and those with Pr, Nd or a noble gas.", "properties": {"valence offset": {"bar": "missed, with a mean error in a change of 0.92 eV, against a bar of 0.35 and 1.76 for predicting no change", "least_change_taken_as_resolved": "0.95 eV"}, "conduction offset": {"bar": "missed, with a mean error in a change of 0.70 eV, against a bar of 0.35 and 1.42 for predicting no change", "least_change_taken_as_resolved": "0.95 eV"}}}, "warnings": ["Spin–orbit coupling may close or invert Ge₂Sb₂Te₅'s gap, which these edges don't allow for, so they may be out by a few tenths of an eV.", "Ge₂Sb₂Te₅ is a small ordered cell, which stands for a crystal whose mixed atoms are usually disordered. Its gap and band edges may differ from a random one's by a few tenths of an eV.", "Nothing tests how far the two crystals would react in time, or whether this interface could be grown. Other faces, endings or oxygen contents can give very different values."], "substrate": {"formula": "Te", "space_group": "P3_121", "lattice_lengths_A": [4.467, 4.467, 5.95], "face": "(10-10)", "cells_in_the_ending": 1, "outer_planes_before_relaxing": "Te, Te at 1.0 Å, Te at 2.1 Å", "hse06_gap_eV": 0.41, "r2scan_rvv10_gap_without_spin_orbit_coupling_eV": 0.34, "spin_orbit_coupling_included": true, "bare_ionisation_energy_eV": 4.7, "bare_electron_affinity_eV": 4.29}, "film": {"formula": "Ge2Sb2Te5", "space_group": "P-3m1", "lattice_lengths_A": [4.243, 4.243, 17.33], "face": "(0001)", "cells_in_the_ending": 1, "outer_planes_before_relaxing": "Te, Sb at 1.7 Å", "on_the_relaxed_bare_face": "each element's outermost atom lies at a depth of 0.0 Å for Te, 1.7 Å for Sb and 5.4 Å for Ge", "note": "The lattice lengths are the unstrained crystal's, and the bare levels the strained film's.", "hse06_gap_eV": 0.33, "r2scan_rvv10_gap_without_spin_orbit_coupling_eV": 0.37, "spin_orbit_coupling_included": true, "bare_ionisation_energy_eV": 4.59, "bare_electron_affinity_eV": 4.26}, "fit": "7 cells of Ge₂Sb₂Te₅(0001) on 4 of Te(10-10), with [1-100] along [1-21-3], in 106.3 Å² and 198 atoms; the film is strained by +1.6% and −4.2% in the plane and +1.5% along its normal", "values": {"valence_offset_eV": 0.05, "conduction_offset_eV": -0.03, "work_of_separation_J_per_m2": 0.25, "shortest_distance_across_A": 3.46, "interface_dipole_eV": -0.06, "alignment": "between types I and II, as the two conduction edges are nearly level"}, "standard_errors": {}, "definitions": {"valence_offset_eV": "The film's valence edge less the substrate's.", "conduction_offset_eV": "The film's conduction edge less the substrate's.", "work_of_separation_J_per_m2": "The energy to part the interface into two relaxed slabs, with the film still strained.", "shortest_distance_across_A": "The shortest distance between an atom of the substrate and one of the film.", "interface_dipole_eV": "How far joining raises the film's levels against the substrate's, from where a common vacuum level puts them."}, "search": ["the learned potential PET-MAD, with D3's dispersion, relaxed 32 placings, and has a work of separation of 0.25 J/m² for this one", "Te ends, before relaxing and in one cell of its face, in Te, Te at 1.0 Å, Te at 2.1 Å", "Ge₂Sb₂Te₅ ends, before relaxing and in one cell of its face, in Te, Sb at 1.7 Å"], "other_endings": [], "bonding": "shortest distance across 3.46 Å (Te–Te, the film's atom first); contacts within 1.17 times their covalent radii and 0.7 Å of both atoms' shortest: none", "structure": {"cell_A": [[4.467, 5.95, 0.0], [-13.4, 5.95, 0.0], [0.0, 0.0, 71.68]], "symbols": "Te Te Te Te Te Te Te Te Te Te Te Te Te Te Te Te Te Te Te Te Te Te Te Te Te Te Te Te Te Te Te Te Te Te Te Te Te Te Te Te Te Te Te Te Te Te Te Te Te Te Te Te Te Te Te Te Te Te Te Te Te Te Te Te Te Te Te Te Te Te Te Te Te Sb Te Ge Te Ge Te Sb Te Te Sb Te Ge Te Ge Te Sb Te Te Sb Te Ge Te Ge Te Sb Te Te Sb Te Ge Te Ge Te Sb Te Te Sb Te Ge Te Ge Te Sb Te Te Sb Te Ge Te Ge Te Sb Te Te Sb Te Ge Te Ge Te Sb Te Te Sb Te Ge Te Ge Te Sb Te Te Sb Te Ge Te Ge Te Sb Te Te Sb Te Ge Te Ge Te Sb Te Te Sb Te Ge Te Ge Te Sb Te Te Sb Te Ge Te Ge Te Sb Te Te Sb Te Ge Te Ge Te Sb Te Te Sb Te Ge Te Ge Te Sb Te", "substrate_atoms": 72, "positions_from_the_learned_potential_A": [[-6.18, 5.84, 7.53], [-7.86, 7.85, 8.44], [-6.12, 9.83, 9.56], [-8.36, 5.94, 11.45], [-5.65, 7.93, 12.46], [-8.34, 9.92, 13.49], [-6.11, 5.95, 15.31], [-7.88, 7.93, 16.33], [-6.11, 9.92, 17.36], [-8.34, 5.95, 19.17], [-5.65, 7.93, 20.2], [-8.34, 9.92, 21.23], [-6.11, 5.95, 23.04], [-7.88, 7.93, 24.07], [-6.13, 9.94, 25.09], [-8.35, 6.09, 26.95], [-5.63, 8.03, 28.07], [-8.43, 10.13, 29.01], [-1.72, 5.84, 7.53], [-3.4, 7.85, 8.44], [-6.12, 3.88, 9.56], [-3.89, 5.94, 11.45], [-1.18, 7.93, 12.46], [-8.34, 3.97, 13.49], [-1.64, 5.95, 15.31], [-3.42, 7.93, 16.33], [-6.11, 3.97, 17.36], [-3.87, 5.95, 19.17], [-1.18, 7.93, 20.2], [-8.34, 3.97, 21.23], [-1.64, 5.95, 23.04], [-3.42, 7.93, 24.07], [-6.13, 3.98, 25.08], [-3.95, 6.02, 26.95], [-1.27, 7.95, 27.99], [-8.26, 4.02, 28.9], [-10.65, 5.84, 7.53], [1.07, 1.9, 8.44], [2.82, 3.88, 9.56], [-12.83, 5.94, 11.45], [-10.12, 7.93, 12.46], [0.59, 3.97, 13.49], [-10.57, 5.95, 15.31], [1.05, 1.98, 16.33], [2.83, 3.97, 17.36], [-12.81, 5.95, 19.17], [-10.12, 7.93, 20.2], [0.59, 3.97, 21.23], [-10.57, 5.95, 23.04], [1.05, 1.98, 24.07], [2.82, 3.97, 25.08], [-12.84, 6.09, 26.94], [-10.09, 8.04, 28.13], [0.4, 4.04, 29.05], [2.75, 5.84, 7.53], [-3.4, 1.9, 8.44], [-1.65, 3.88, 9.56], [0.57, 5.94, 11.45], [-1.18, 1.98, 12.46], [-3.87, 3.97, 13.49], [2.83, 5.95, 15.31], [-3.42, 1.98, 16.33], [-1.64, 3.97, 17.36], [0.59, 5.95, 19.17], [-1.18, 1.98, 20.2], [-3.87, 3.97, 21.23], [2.83, 5.95, 23.04], [-3.42, 1.98, 24.07], [-1.66, 3.98, 25.09], [0.54, 5.98, 27.0], [-1.26, 2.03, 28.06], [-4.08, 4.05, 28.98], [-10.71, 7.0, 64.15], [1.88, 3.33, 62.43], [0.45, 1.38, 60.39], [-10.54, 7.07, 58.71], [2.01, 3.38, 56.97], [0.52, 1.4, 55.22], [-10.52, 7.08, 53.54], [2.04, 3.4, 51.48], [0.59, 1.43, 49.75], [-10.61, 7.04, 46.57], [1.97, 3.37, 44.85], [0.49, 1.39, 42.79], [-10.54, 7.07, 41.11], [2.01, 3.38, 39.37], [0.52, 1.4, 37.63], [-10.48, 7.1, 35.95], [2.11, 3.43, 33.91], [0.7, 1.46, 32.15], [-7.52, 4.45, 64.15], [-8.32, 6.73, 62.43], [-9.76, 4.78, 60.39], [-7.35, 4.52, 58.71], [-8.2, 6.78, 56.97], [-9.69, 4.8, 55.22], [-7.33, 4.53, 53.54], [-8.17, 6.8, 51.48], [-9.62, 4.83, 49.75], [-7.42, 4.49, 46.57], [-8.24, 6.77, 44.85], [-9.71, 4.79, 42.79], [-7.35, 4.52, 41.11], [-8.2, 6.78, 39.37], [-9.69, 4.8, 37.63], [-7.28, 4.52, 35.96], [-8.07, 6.8, 33.94], [-9.57, 4.88, 32.21], [-6.89, 8.7, 64.15], [-7.69, 10.98, 62.43], [-9.12, 9.03, 60.39], [-6.72, 8.77, 58.71], [-7.56, 11.03, 56.97], [-9.05, 9.05, 55.22], [-6.69, 8.78, 53.54], [-7.53, 11.05, 51.48], [-8.99, 9.08, 49.75], [-6.78, 8.74, 46.57], [-7.6, 11.02, 44.85], [-9.08, 9.04, 42.79], [-6.72, 8.77, 41.11], [-7.56, 11.03, 39.37], [-9.05, 9.05, 37.63], [-6.65, 8.79, 35.95], [-7.45, 11.08, 33.93], [-8.88, 9.06, 32.24], [0.13, 7.85, 64.15], [-5.13, 4.18, 62.43], [-2.1, 8.18, 60.39], [-4.16, 1.97, 58.71], [-5.01, 4.23, 56.97], [-2.03, 8.2, 55.22], [-4.14, 1.98, 53.54], [-4.98, 4.25, 51.48], [-1.97, 8.23, 49.75], [-4.23, 1.94, 46.57], [-5.05, 4.22, 44.85], [-2.06, 8.19, 42.79], [-4.16, 1.97, 41.11], [-5.01, 4.23, 39.37], [-2.03, 8.2, 37.63], [-4.08, 2.0, 35.96], [-4.88, 4.29, 33.88], [-1.87, 8.27, 32.15], [-3.7, 6.15, 64.15], [-4.5, 8.43, 62.43], [-5.93, 6.48, 60.39], [-3.53, 6.22, 58.71], [-4.37, 8.48, 56.97], [-5.86, 6.5, 55.22], [-3.5, 6.23, 53.54], [-4.34, 8.5, 51.48], [-5.79, 6.53, 49.75], [-3.59, 6.19, 46.57], [-4.41, 8.47, 44.85], [-5.89, 6.49, 42.79], [-3.53, 6.22, 41.11], [-4.37, 8.48, 39.37], [-5.86, 6.5, 37.63], [-3.44, 6.25, 35.94], [-4.26, 8.52, 33.89], [-5.71, 6.54, 32.15], [3.32, 5.3, 64.15], [-1.94, 1.63, 62.43], [1.09, 5.63, 60.39], [3.49, 5.37, 58.71], [-1.82, 1.68, 56.97], [1.16, 5.65, 55.22], [3.52, 5.38, 53.54], [-1.79, 1.7, 51.48], [1.22, 5.68, 49.75], [3.43, 5.34, 46.57], [-1.86, 1.67, 44.85], [1.13, 5.64, 42.79], [3.49, 5.37, 41.11], [-1.82, 1.68, 39.37], [1.16, 5.65, 37.63], [3.55, 5.39, 35.98], [-1.68, 1.73, 33.91], [1.37, 5.76, 32.17], [-0.5, 3.6, 64.15], [-1.31, 5.88, 62.43], [-2.74, 3.93, 60.39], [-0.34, 3.67, 58.71], [-1.18, 5.93, 56.97], [-2.67, 3.95, 55.22], [-0.31, 3.68, 53.54], [-1.15, 5.95, 51.48], [-2.6, 3.98, 49.75], [-0.4, 3.64, 46.57], [-1.22, 5.92, 44.85], [-2.7, 3.94, 42.79], [-0.34, 3.67, 41.11], [-1.18, 5.93, 39.37], [-2.67, 3.95, 37.63], [-0.26, 3.71, 35.97], [-1.04, 6.0, 33.9], [-2.46, 4.02, 32.2]], "relaxed_positions_A": [[-6.18, 5.84, 7.53], [-7.86, 7.85, 8.44], [-6.12, 9.83, 9.56], [-8.36, 5.94, 11.45], [-5.65, 7.93, 12.46], [-8.34, 9.92, 13.49], [-6.11, 5.95, 15.31], [-7.88, 7.93, 16.33], [-6.11, 9.92, 17.36], [-8.34, 5.95, 19.17], [-5.65, 7.93, 20.2], [-8.34, 9.92, 21.23], [-6.11, 5.95, 23.04], [-7.88, 7.93, 24.07], [-6.11, 9.94, 25.08], [-8.34, 6.04, 26.9], [-5.71, 7.98, 27.94], [-8.46, 10.07, 28.92], [-1.72, 5.84, 7.53], [-3.4, 7.85, 8.44], [-6.12, 3.88, 9.56], [-3.89, 5.94, 11.45], [-1.18, 7.93, 12.46], [-8.34, 3.97, 13.49], [-1.64, 5.95, 15.31], [-3.42, 7.93, 16.33], [-6.11, 3.97, 17.36], [-3.87, 5.95, 19.17], [-1.18, 7.93, 20.2], [-8.34, 3.97, 21.23], [-1.64, 5.95, 23.04], [-3.42, 7.93, 24.07], [-6.11, 3.98, 25.08], [-3.93, 5.98, 26.91], [-1.32, 7.91, 27.89], [-8.34, 3.99, 28.82], [-10.65, 5.84, 7.53], [1.07, 1.9, 8.44], [2.82, 3.88, 9.56], [-12.83, 5.94, 11.45], [-10.12, 7.93, 12.46], [0.59, 3.97, 13.49], [-10.57, 5.95, 15.31], [1.05, 1.98, 16.33], [2.83, 3.97, 17.36], [-12.81, 5.95, 19.17], [-10.12, 7.93, 20.2], [0.59, 3.97, 21.23], [-10.57, 5.95, 23.04], [1.05, 1.98, 24.07], [2.84, 3.99, 25.07], [-12.82, 6.04, 26.89], [-10.15, 8.0, 28.0], [0.39, 4.0, 28.98], [2.75, 5.84, 7.53], [-3.4, 1.9, 8.44], [-1.65, 3.88, 9.56], [0.57, 5.94, 11.45], [-1.18, 1.98, 12.46], [-3.87, 3.97, 13.49], [2.83, 5.95, 15.31], [-3.42, 1.98, 16.33], [-1.64, 3.97, 17.36], [0.59, 5.95, 19.17], [-1.18, 1.98, 20.2], [-3.87, 3.97, 21.23], [2.83, 5.95, 23.04], [-3.42, 1.98, 24.07], [-1.64, 3.98, 25.09], [0.56, 5.95, 26.97], [-1.29, 1.99, 27.95], [-4.1, 4.01, 28.89], [-10.71, 7.01, 64.13], [1.89, 3.35, 62.41], [0.46, 1.39, 60.37], [-10.54, 7.08, 58.69], [2.01, 3.4, 56.95], [0.53, 1.41, 55.21], [-10.51, 7.09, 53.53], [2.05, 3.41, 51.46], [0.59, 1.44, 49.74], [-10.61, 7.06, 46.56], [1.98, 3.38, 44.83], [0.5, 1.4, 42.78], [-10.54, 7.08, 41.1], [2.01, 3.4, 39.35], [0.53, 1.41, 37.61], [-10.48, 7.1, 35.91], [2.11, 3.43, 33.87], [0.68, 1.45, 32.11], [-7.52, 4.46, 64.13], [-8.32, 6.75, 62.41], [-9.75, 4.79, 60.37], [-7.35, 4.53, 58.69], [-8.2, 6.8, 56.95], [-9.68, 4.81, 55.21], [-7.32, 4.54, 53.53], [-8.16, 6.81, 51.46], [-9.62, 4.84, 49.74], [-7.42, 4.51, 46.56], [-8.23, 6.78, 44.83], [-9.71, 4.8, 42.78], [-7.35, 4.53, 41.1], [-8.2, 6.8, 39.35], [-9.68, 4.81, 37.61], [-7.28, 4.52, 35.94], [-8.07, 6.81, 33.92], [-9.58, 4.87, 32.18], [-6.88, 8.71, 64.13], [-7.68, 11.0, 62.41], [-9.11, 9.04, 60.37], [-6.71, 8.78, 58.69], [-7.56, 11.05, 56.95], [-9.04, 9.06, 55.21], [-6.68, 8.79, 53.53], [-7.52, 11.06, 51.46], [-8.98, 9.09, 49.74], [-6.78, 8.76, 46.56], [-7.59, 11.03, 44.83], [-9.07, 9.06, 42.78], [-6.71, 8.78, 41.1], [-7.56, 11.05, 39.35], [-9.04, 9.06, 37.61], [-6.64, 8.8, 35.92], [-7.45, 11.09, 33.9], [-8.89, 9.05, 32.2], [0.14, 7.86, 64.13], [-5.13, 4.2, 62.41], [-2.09, 8.19, 60.37], [-4.16, 1.98, 58.69], [-5.01, 4.25, 56.95], [-2.03, 8.21, 55.21], [-4.13, 1.99, 53.53], [-4.97, 4.26, 51.46], [-1.96, 8.24, 49.74], [-4.22, 1.96, 46.56], [-5.04, 4.23, 44.83], [-2.05, 8.2, 42.78], [-4.16, 1.98, 41.1], [-5.01, 4.25, 39.35], [-2.03, 8.21, 37.61], [-4.09, 2.0, 35.92], [-4.88, 4.3, 33.84], [-1.87, 8.26, 32.11], [-3.69, 6.16, 64.13], [-4.49, 8.45, 62.41], [-5.92, 6.49, 60.37], [-3.52, 6.23, 58.69], [-4.37, 8.5, 56.95], [-5.85, 6.51, 55.21], [-3.49, 6.24, 53.53], [-4.33, 8.51, 51.46], [-5.79, 6.54, 49.74], [-3.59, 6.21, 46.56], [-4.4, 8.48, 44.83], [-5.88, 6.5, 42.78], [-3.52, 6.23, 41.1], [-4.37, 8.5, 39.35], [-5.85, 6.51, 37.61], [-3.45, 6.24, 35.91], [-4.25, 8.53, 33.85], [-5.71, 6.55, 32.11], [3.33, 5.31, 64.13], [-1.94, 1.65, 62.41], [1.1, 5.64, 60.37], [3.5, 5.38, 58.69], [-1.81, 1.7, 56.95], [1.17, 5.66, 55.21], [3.53, 5.39, 53.53], [-1.78, 1.71, 51.46], [1.23, 5.69, 49.74], [3.43, 5.36, 46.56], [-1.85, 1.68, 44.83], [1.14, 5.65, 42.78], [3.5, 5.38, 41.1], [-1.81, 1.7, 39.35], [1.17, 5.66, 37.61], [3.54, 5.39, 35.95], [-1.68, 1.74, 33.87], [1.35, 5.75, 32.13], [-0.5, 3.61, 64.13], [-1.3, 5.9, 62.41], [-2.73, 3.94, 60.37], [-0.33, 3.68, 58.69], [-1.18, 5.95, 56.95], [-2.66, 3.96, 55.21], [-0.3, 3.69, 53.53], [-1.14, 5.96, 51.46], [-2.6, 3.99, 49.74], [-0.4, 3.66, 46.56], [-1.21, 5.93, 44.83], [-2.69, 3.95, 42.78], [-0.33, 3.68, 41.1], [-1.18, 5.95, 39.35], [-2.66, 3.96, 37.61], [-0.27, 3.7, 35.93], [-1.04, 6.01, 33.87], [-2.48, 4.01, 32.15]], "largest_force_eV_per_A": 0.023}, "run_times": ["structure search with the learned potential PET-MAD and D3 (198 atoms): 165 s on 16 vCPUs (AMD EPYC).", "r²SCAN+rVV10 potentials and edges of a bulk crystal in our DFT code, 2 runs (3 to 9 atoms): 4 to 9 s each on 16 vCPUs (AMD EPYC).", "HSE06 band edges of a bulk crystal in our DFT code, 2 runs (3 to 9 atoms): 7 to 17 s each on 16 vCPUs (AMD EPYC).", "r²SCAN+rVV10 relaxation of a slab in our DFT code, 3 runs (72 to 198 atoms): 137 to 1,365 s each on 16 vCPUs (Intel Xeon).", "r²SCAN+rVV10 single point of a slab in our DFT code (198 atoms): 328 s on 60 vCPUs (Intel Xeon).", "r²SCAN+rVV10 single point of a slab in our DFT code, 2 runs (72 to 126 atoms): 113 to 150 s each on 16 vCPUs (Intel Xeon).", "r²SCAN+rVV10 single point of a slab in our DFT code, with no result as it stopped with an error, 2 runs: 619 to 682 s each on 16 vCPUs (Intel Xeon)."]}